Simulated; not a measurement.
{"material": "Fd-3m C(100) on P2₁3 ZrOS(100)", "family": "junctions of semiconductors and insulators", "design": {"substrate": "ZrOS", "film": "C", "fit": 1}, "method": "One abrupt interface between two stoichiometric slabs in vacuum, at 0 K, with the film strained to the substrate. Indices are on the axes of each space group's standard setting. Each crystal was relaxed beforehand in r²SCAN+rVV10 in VASP. The learned potential PET-MAD ranked its faces and endings, and with D3 chose the arrangement, and but for magnetic metals and some other magnets set the film's thinning and inner displacements and each slab's far face, which DFT holds as they are. r²SCAN+rVV10 in our DFT code (PAW, 480 eV, dipole correction) relaxed up to 6 Å on each side of the interface, and the same atoms of each slab alone, for up to three pairs of endings. The values are those of the pair with the highest work of separation less the cost of its two cuts, which is the potential's less what the bare slabs gain in DFT. A bare slab of diamond, Si, Ge or SiC is then run again, as a single point, from parallel and opposed spins on its atoms that lack a fourth neighbour. If that lowers it by over 0.02 J/m², the joined cell is run from the same start. The bare slab is also started with 2 µB on any atom that has only two neighbours, and relaxed from that. A cell that spin lowers by over 0.005 J/m², and leaves with a force of over 0.3 eV/Å, is relaxed again with it, and each cell's lowest state counts. That is done for the first pair of endings, and for any other that trails it by less than the first's bare slabs gain plus 0.15 J/m², and their ranking then counts each joined cell's gain too. Band edges are those of the unstrained bulk crystals in HSE06, plus any spin–orbit shift, lined up by the atoms' potentials in each slab's middle, and followed to the interface along any field there. The spin–orbit shifts of ZrOS are from r²SCAN in VASP.", "check_against_measurements": {"summary": "The valence offsets were compared with published measurements on 103 pairs, whatever face was measured, and the conduction offsets on 40, many of them derived from measured gaps. They were 0.91 and 0.93 eV off (root mean square). Half of the valence offsets were within 0.38 eV, but 19 missed by over 1 eV, and the worst by 3.9 eV. Sorted afterwards, those with a face that is said to be made neutral by a partly filled plane, or with a warning of a field, did no better than predicting no change, and those with a gap of over 6 eV were about 1.2 eV off. The work and the dipole are unchecked. About a fifth of the library was added after this comparison: most of its magnets, ordered alloys and semimetals, every crystal of over 24 atoms, and those with Pr, Nd or a noble gas.", "properties": {"valence offset": {"bar": "missed, with a mean error in a change of 0.92 eV, against a bar of 0.35 and 1.76 for predicting no change", "least_change_taken_as_resolved": "0.95 eV"}, "conduction offset": {"bar": "missed, with a mean error in a change of 0.70 eV, against a bar of 0.35 and 1.42 for predicting no change", "least_change_taken_as_resolved": "0.95 eV"}}}, "known_limit": "Our DFT code often warns that a k-mesh, which is shifted off Γ, lacks the crystal's symmetry. For 107 bulk crystals with that warning, the HSE06 gaps were within 0.1 eV of VASP's. Its effect on the slabs is untested.", "warnings": ["Nothing tests how far the two crystals would react in time, or whether this interface could be grown. Other faces, endings or oxygen contents can give very different values."], "caution": "Some of these results are doubtful; see the notes after them.", "substrate": {"formula": "ZrOS", "space_group": "P2_13", "lattice_lengths_A": [5.708, 5.708, 5.708], "face": "(100)", "cells_in_the_ending": 1, "outer_planes_before_relaxing": "OS, Zr at 0.5 Å, Zr at 1.4 Å, OS at 1.9 Å", "on_the_relaxed_bare_face": "each element's outermost atom lies at a depth of 0.0 Å for S, 0.1 Å for O and 0.7 Å for Zr", "hse06_gap_eV": 3.47, "r2scan_rvv10_gap_without_spin_orbit_coupling_eV": 2.82, "spin_orbit_coupling_included": true, "bare_ionisation_energy_eV": 6.9, "bare_electron_affinity_eV": 3.43}, "film": {"formula": "C", "space_group": "Fd-3m", "lattice_lengths_A": [3.559, 3.559, 3.559], "face": "(100)", "cells_in_the_ending": 1, "outer_planes_before_relaxing": "C, C at 0.9 Å, C at 1.8 Å, C at 2.7 Å", "note": "The lattice lengths are the unstrained crystal's, and the bare levels the strained film's.", "hse06_gap_eV": 5.3, "r2scan_rvv10_gap_without_spin_orbit_coupling_eV": 4.34, "spin_orbit_coupling_included": false, "bare_ionisation_energy_eV": 6.6, "bare_electron_affinity_eV": 1.3}, "fit": "5 cells of C(100) on 1 of ZrOS(100), with [031] along [010], in 32.6 Å² and 132 atoms; the film is strained by +1.4% and +1.4% in the plane and −0.3% along its normal", "values": {"valence_offset_eV": 1.04, "conduction_offset_eV": 2.87, "work_of_separation_J_per_m2": null, "shortest_distance_across_A": 1.41, "interface_dipole_eV": 0.73, "alignment": "staggered (type II), with the lower conduction edge in ZrOS and the higher valence edge in C"}, "standard_errors": {}, "definitions": {"valence_offset_eV": "The film's valence edge less the substrate's.", "conduction_offset_eV": "The film's conduction edge less the substrate's.", "work_of_separation_J_per_m2": "The energy to part the interface into two relaxed slabs, with the film still strained.", "shortest_distance_across_A": "The shortest distance between an atom of the substrate and one of the film.", "interface_dipole_eV": "How far joining raises the film's levels against the substrate's, from where a common vacuum level puts them."}, "search": ["ZrOS ends, before relaxing and in one cell of its face, in OS, Zr at 0.5 Å, Zr at 1.4 Å, OS at 1.9 Å", "C ends, before relaxing and in one cell of its face, in C, C at 0.9 Å, C at 1.8 Å, C at 2.7 Å", "the far face of C, away from the interface, is capped with hydrogen, which the count of atoms includes"], "other_endings": [], "bonding": "shortest distance across 1.41 Å (C–O, the film's atom first); contacts within 1.17 times their covalent radii and 0.7 Å of both atoms' shortest: C–O 3.1 per nm² at 1.41 Å, C–S 6.1 per nm² at 1.74–1.91 Å, C–Zr 12.3 per nm² at 2.34–2.90 Å", "structure": {"cell_A": [[5.708, 0.0, 0.0], [0.0, 5.708, 0.0], [0.0, 0.0, 48.0]], "symbols": "S O Zr Zr O S S O Zr Zr O S S O Zr Zr O S S O Zr Zr O S S O Zr Zr O S S O Zr Zr O S S O Zr Zr O S C C C C C C C C C C C C C C C C H H C C C C C C C C C C C C C C C C H H C C C C C C C C C C C C C C C C H H C C C C C C C C C C C C C C C C H H C C C C C C C C C C C C C C C C H H", "substrate_atoms": 42, "positions_from_the_learned_potential_A": [[2.58, 2.35, 6.81], [5.41, 3.29, 6.97], [1.19, 4.28, 7.66], [4.66, 1.9, 8.21], [0.55, 0.47, 8.48], [3.43, 5.22, 8.73], [0.51, 3.27, 9.82], [3.44, 2.31, 9.83], [1.83, 0.99, 10.11], [3.85, 3.9, 11.09], [2.3, 5.19, 11.49], [5.26, 0.46, 11.57], [2.38, 2.38, 12.53], [5.17, 3.39, 12.6], [1.02, 4.69, 13.08], [4.69, 1.83, 13.89], [0.54, 0.54, 14.38], [3.33, 5.24, 14.44], [0.47, 3.33, 15.39], [3.39, 2.31, 15.46], [1.83, 1.02, 15.94], [3.88, 3.88, 16.75], [2.31, 5.17, 17.23], [5.24, 0.47, 17.3], [2.38, 2.38, 18.24], [5.17, 3.39, 18.31], [1.02, 4.69, 18.79], [4.69, 1.83, 19.6], [0.54, 0.54, 20.08], [3.33, 5.24, 20.15], [0.47, 3.33, 21.12], [3.39, 2.31, 21.16], [1.82, 1.04, 21.62], [3.88, 3.88, 22.42], [2.3, 5.18, 22.93], [5.19, 0.48, 23.1], [2.38, 2.38, 23.91], [5.18, 3.38, 24.01], [1.02, 4.66, 24.42], [4.63, 1.85, 25.37], [0.88, 0.67, 25.69], [3.26, 4.4, 25.85], [3.42, 4.71, 40.18], [2.72, 0.08, 39.34], [1.58, 5.21, 38.45], [2.15, 4.07, 37.57], [3.29, 4.64, 36.68], [2.72, 0.08, 35.8], [1.58, 5.22, 34.91], [2.15, 4.07, 34.02], [3.29, 4.64, 33.14], [2.72, 0.08, 32.25], [1.58, 5.22, 31.36], [2.15, 4.07, 30.49], [3.3, 4.62, 29.59], [2.73, 0.03, 28.75], [1.59, 5.23, 27.83], [1.87, 3.92, 27.04], [4.32, 5.16, 40.44], [3.05, 4.53, 41.19], [4.56, 2.43, 40.18], [3.86, 3.5, 39.34], [2.72, 2.93, 38.45], [3.29, 1.79, 37.57], [4.43, 2.36, 36.68], [3.86, 3.5, 35.8], [2.72, 2.93, 34.91], [3.29, 1.79, 34.02], [4.43, 2.36, 33.14], [3.86, 3.5, 32.25], [2.72, 2.93, 31.36], [3.3, 1.78, 30.48], [4.44, 2.36, 29.55], [3.87, 3.47, 28.65], [2.65, 2.86, 27.85], [2.94, 1.6, 26.98], [5.47, 2.87, 40.44], [4.2, 2.24, 41.19], [1.14, 3.57, 40.18], [0.43, 4.64, 39.34], [5.0, 4.07, 38.45], [5.57, 2.93, 37.57], [1.01, 3.5, 36.68], [0.44, 4.64, 35.8], [5.0, 4.07, 34.91], [5.57, 2.93, 34.02], [1.01, 3.5, 33.14], [0.44, 4.64, 32.25], [5.0, 4.07, 31.36], [5.57, 2.94, 30.47], [1.0, 3.52, 29.61], [0.42, 4.71, 28.71], [5.06, 4.12, 27.74], [0.23, 3.12, 26.92], [2.04, 4.02, 40.44], [0.77, 3.38, 41.19], [2.28, 1.29, 40.18], [1.57, 2.36, 39.34], [0.43, 1.79, 38.45], [1.01, 0.65, 37.57], [2.15, 1.22, 36.68], [1.58, 2.36, 35.8], [0.44, 1.79, 34.91], [1.01, 0.65, 34.02], [2.15, 1.22, 33.14], [1.58, 2.36, 32.25], [0.44, 1.79, 31.36], [1.0, 0.65, 30.49], [2.15, 1.2, 29.63], [1.58, 2.36, 28.79], [0.54, 1.86, 27.8], [1.44, 0.86, 26.97], [3.18, 1.73, 40.44], [1.91, 1.1, 41.19], [5.71, 0.14, 40.18], [5.0, 1.22, 39.34], [3.86, 0.65, 38.45], [4.43, 5.22, 37.57], [5.57, 0.08, 36.68], [5.0, 1.22, 35.8], [3.86, 0.65, 34.91], [4.43, 5.22, 34.02], [5.57, 0.08, 33.14], [5.0, 1.22, 32.25], [3.86, 0.65, 31.36], [4.43, 5.21, 30.47], [5.57, 0.1, 29.58], [5.01, 1.24, 28.64], [3.8, 0.62, 27.79], [4.37, 5.23, 26.91], [0.9, 0.59, 40.44], [5.34, 5.67, 41.19]], "relaxed_positions_A": [[2.58, 2.35, 6.81], [5.41, 3.29, 6.97], [1.19, 4.28, 7.66], [4.66, 1.9, 8.21], [0.55, 0.47, 8.48], [3.43, 5.22, 8.73], [0.51, 3.27, 9.82], [3.44, 2.31, 9.83], [1.83, 0.99, 10.11], [3.85, 3.9, 11.09], [2.3, 5.19, 11.49], [5.26, 0.46, 11.57], [2.38, 2.38, 12.53], [5.17, 3.39, 12.6], [1.02, 4.69, 13.08], [4.69, 1.83, 13.89], [0.54, 0.54, 14.38], [3.33, 5.24, 14.44], [0.47, 3.33, 15.39], [3.39, 2.31, 15.46], [1.83, 1.02, 15.94], [3.88, 3.88, 16.75], [2.31, 5.17, 17.23], [5.24, 0.47, 17.3], [2.38, 2.38, 18.24], [5.17, 3.39, 18.31], [1.02, 4.69, 18.79], [4.69, 1.83, 19.6], [0.54, 0.54, 20.08], [3.33, 5.24, 20.15], [0.47, 3.33, 21.09], [3.4, 2.3, 21.16], [1.83, 1.03, 21.65], [3.88, 3.87, 22.45], [2.28, 5.16, 22.93], [5.21, 0.48, 23.1], [2.39, 2.38, 23.9], [5.2, 3.39, 23.97], [1.02, 4.65, 24.47], [4.67, 1.86, 25.38], [0.92, 0.68, 25.68], [3.31, 4.43, 25.83], [3.47, 4.74, 40.17], [2.76, 0.1, 39.34], [1.62, 5.24, 38.44], [2.2, 4.1, 37.56], [3.34, 4.67, 36.67], [2.77, 0.1, 35.79], [1.62, 5.24, 34.9], [2.2, 4.1, 34.02], [3.34, 4.67, 33.13], [2.77, 0.1, 32.24], [1.62, 5.24, 31.36], [2.2, 4.09, 30.48], [3.35, 4.65, 29.58], [2.78, 0.06, 28.74], [1.64, 5.25, 27.82], [1.89, 3.94, 27.02], [4.37, 5.18, 40.43], [3.1, 4.55, 41.18], [4.61, 2.45, 40.17], [3.9, 3.52, 39.34], [2.76, 2.96, 38.44], [3.34, 1.81, 37.56], [4.48, 2.38, 36.67], [3.91, 3.53, 35.79], [2.77, 2.96, 34.9], [3.34, 1.81, 34.02], [4.48, 2.39, 33.13], [3.91, 3.53, 32.24], [2.77, 2.96, 31.36], [3.35, 1.81, 30.47], [4.48, 2.38, 29.54], [3.92, 3.5, 28.64], [2.69, 2.89, 27.83], [2.97, 1.63, 26.96], [5.51, 2.9, 40.43], [4.24, 2.27, 41.18], [1.19, 3.59, 40.17], [0.48, 4.67, 39.34], [5.05, 4.1, 38.44], [5.62, 2.96, 37.56], [1.05, 3.53, 36.67], [0.48, 4.67, 35.79], [5.05, 4.1, 34.9], [5.62, 2.96, 34.02], [1.05, 3.53, 33.13], [0.48, 4.67, 32.24], [5.05, 4.1, 31.36], [5.61, 2.96, 30.46], [1.05, 3.55, 29.6], [0.47, 4.73, 28.7], [5.1, 4.14, 27.74], [0.28, 3.15, 26.9], [2.09, 4.04, 40.43], [0.82, 3.41, 41.18], [2.33, 1.31, 40.17], [1.62, 2.38, 39.34], [0.48, 1.81, 38.44], [1.05, 0.67, 37.56], [2.2, 1.24, 36.67], [1.62, 2.39, 35.79], [0.48, 1.81, 34.9], [1.05, 0.67, 34.02], [2.2, 1.24, 33.13], [1.62, 2.39, 32.24], [0.48, 1.81, 31.36], [1.05, 0.67, 30.48], [2.2, 1.23, 29.62], [1.62, 2.39, 28.78], [0.58, 1.87, 27.78], [1.47, 0.88, 26.96], [3.23, 1.76, 40.43], [1.96, 1.12, 41.18], [5.75, 0.17, 40.17], [5.04, 1.24, 39.34], [3.91, 0.67, 38.44], [4.48, 5.24, 37.56], [5.62, 0.1, 36.67], [5.05, 1.24, 35.79], [3.91, 0.67, 34.9], [4.48, 5.24, 34.02], [5.62, 0.1, 33.13], [5.05, 1.24, 32.24], [3.91, 0.67, 31.36], [4.48, 5.24, 30.46], [5.61, 0.13, 29.57], [5.05, 1.26, 28.63], [3.85, 0.65, 27.78], [4.41, 5.25, 26.89], [0.94, 0.62, 40.43], [5.38, 5.69, 41.18]], "largest_force_eV_per_A": 0.115}, "spins_of_the_dangling_bonds": ["from a start with 2 µB on any atom with only two neighbours, and in our DFT code's spheres, the 5 atoms with dangling bonds on C's joining face keep 0.14 to 0.65 µB, of both signs, when it's bare, and next to none in the joined cell, which started with parallel spins", "spin on the dangling bonds of its joining face lowers C's bare slab by 0.16 J/m², once it's relaxed again", "starting the dangling bonds with spin lowers the joined cell by next to nothing"], "notes_on_the_results": {"warnings": ["Alone, the slab of C has states deep in its gap, as a face that isn't fully reconstructed does. Its bare levels, the dipole and the work may therefore be far from a real surface's, and so may the line-up where the crystals hardly bond.", "The dangling bonds' spins were started only in the collinear ways that the method names, on structures that were found without them. r²SCAN often favours magnetism too much, and the real face may have none.", "The bare face of C has an atom with only two neighbours. Such an atom's two spins can lie parallel or paired at nearly the same energy, with quite different levels.", "DFT also relaxed 2 other pairs of endings, which ranked 0.92 and 0.98 J/m² behind before those spins were tried. That is more than the spins are likely to make up, so they weren't run with them, and their values aren't given."], "why_null": "Values of work_of_separation_J_per_m2 that aren't known to be sound are left out."}, "run_times": ["structure search with the learned potential PET-MAD and D3 (132 atoms): 455 s on 16 vCPUs (Intel Xeon).", "r²SCAN+rVV10 potentials and edges of a bulk crystal in our DFT code, 2 runs (2 to 12 atoms): 5 to 7 s each on 16 vCPUs (AMD EPYC).", "HSE06 band edges of a bulk crystal in our DFT code, 2 runs (2 to 12 atoms): 4 to 12 s each on 16 vCPUs (AMD EPYC).", "r²SCAN+rVV10 relaxation of a slab in our DFT code, 8 runs (42 to 132 atoms): 50 to 858 s each on 16 vCPUs (AMD EPYC, Intel Xeon).", "r²SCAN+rVV10 single point of a slab in our DFT code, 7 runs (42 to 132 atoms): 14 to 183 s each on 16 vCPUs (AMD EPYC, Intel Xeon).", "r²SCAN+rVV10 single point of a slab, from further starts of its spins, in our DFT code, 6 runs (90 to 132 atoms): 57 to 624 s each on 16 vCPUs (Intel Xeon).", "r²SCAN+rVV10 relaxation of a slab, from further starts of its spins, in our DFT code, 5 runs (90 atoms): 692 to 2,342 s each on 16 vCPUs (Intel Xeon).", "HSE06 band edges of ZrOS, at listed points and over the zone, in our DFT code (12 atoms): 17 s on 16 vCPUs (AMD EPYC).", "HSE06 band edges of C, at listed points and over the zone, in our DFT code (2 atoms): 6 s on 16 vCPUs (AMD EPYC)."]}